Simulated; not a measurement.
{"formula": "MgIrAl5", "space_group": "P4/mmm", "property": "orbital make-up of the electronic states", "method": {"name": "r²SCAN, with Löwdin's projections of the states", "program": "our DFT code", "known_error": "In our tests on 61 crystals, our DFT code and VASP agreed within 0.05 eV on a centre and 1 point on a share nine times in ten, but another choice of orbitals often changes a share by 10 to 60% of itself, and typically moves a centre by 0.1 eV, or by 0.3 for an early metal's d and 0.7 for a metal's p."}, "notes": ["Our DFT code projects the states on free atoms' orbitals, made orthogonal by Löwdin's method, and our own script averages over energy, so counts and shares are approximate.", "A shell's centre is the mean energy of the middle 80% of its filled states, over all its element's atoms, and its marks are the means around their 10% and 90% points. Its count includes its share of the bonds, so a formally empty shell has one too.", "Energies are from the Fermi level, and states are counted down to −12 eV, or −17 for Al 3p. A shell may have gaps between its marks, so its centre is a mean and needn't be a level. Weight in a distant band can pull a mark far out, and the centre too.", "Densities of states are of both spins, and are converged to about 5%, except beside narrow peaks and in dips. Those at the Fermi level are averaged over about 0.1 eV, so beside a steep edge they take in its tail.", "The rest of the states lies in shells that aren't named, such as most elements' outer s, or in no orbital, as between the atoms. Most metals' empty p shells aren't projected on, so their neighbours' counts and shares take in part of that weight.", "These states are calculated without spin–orbit coupling, which would split Ir 5d."], "values": {"filled_shells": {"Ir 5d": {"electrons_per_atom": 8.3, "centre_eV": -3.9, "lower_mark_eV": -5.8, "upper_mark_eV": -1.9}, "Al 3p": {"electrons_per_atom": 2.3, "centre_eV": -4.04, "lower_mark_eV": -8.1, "upper_mark_eV": -1.0}}, "states_at_the_fermi_level_per_eV_per_atom": 0.29, "mean_states_per_eV_per_atom_in_ranges_from_the_fermi_level": {"−1.5 to 0 eV": 0.29, "−0.3 to 0 eV": 0.27, "0 to 0.3 eV": 0.34, "0 to 1.5 eV": 0.35}, "shares_at_the_fermi_level_percent": {"Al 3p": 49, "Ir 5d": 16, "the rest": 36}, "states_at_the_fermi_level_per_eV_per_atom_of_its_element": {"Ir 5d": 0.32, "Al 3p": 0.2}}, "structure": {"cell": {"a": 4.27, "c": 6.503}, "sites": [["Mg", "1a", 0, 0, 0], ["Ir", "1b", 0, 0, 0.5], ["Al", "1c", 0.5, 0.5, 0], ["Al", "4i", 0, 0.5, 0.2933]], "relaxed_in": "r²SCAN", "starting_structure": "a guess, made by putting other elements into a known structure and scaling its cell"}, "ground_state": {"method": "r²SCAN", "program": "our DFT code", "energy_above_hull_meV_per_atom": 51, "magnetic_order": "none"}, "notes_on_the_results": {"notes": ["Within 1.5 eV of the Fermi level the density of states, per eV and atom and averaged over about 0.1 eV, is highest (0.43) at +0.80 eV. Within 1.5 eV of the Fermi level it is lowest (0.22) at −0.55 eV."]}, "run_times": {"this_property": ["Our DFT code, r²SCAN single point with density of states (7 atoms, 384 k-points, 2,250-point k-mesh for the density of states): 13 s on 4 vCPUs (AMD EPYC)."]}}